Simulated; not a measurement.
{"formula": "Au2GaAl6", "space_group": "Immm", "property": "plasma frequency and Fermi velocity", "method": {"name": "r²SCAN", "program": "The DFT code and BoltzTraP2 26.3.1", "known_error": "In our tests on 28 metals, its plasma frequencies missed the measured ones by 13% in the median and were mostly too high, most of all in the magnets Fe and FeSn, at 1.7 and 2.6 times the measured."}, "notes": ["BoltzTraP2 interpolated the bands from 210 irreducible k-points. The sums over the Fermi surface are at 300 K, without spin–orbit coupling. The plasma frequency is Drude's, unscreened. All electrons are taken to have one mean free path λ, which isn't calculated. Correlations that make electrons heavier are left out."], "structure": {"cell": {"a": 4.278, "b": 5.952, "c": 12.777}, "sites": [["Au", "4i", 0, 0, 0.3343], ["Ga", "2a", 0, 0, 0], ["Al", "4h", 0, 0.2476, 0.5], ["Al", "8l", 0, 0.2516, 0.169]], "relaxed_in": "r²SCAN", "starting_structure": "a guess, made by putting other elements into another crystal's structure, and relaxing or resizing it with learned potentials"}, "values": {"plasma_frequency_eV": 4.82, "rms_fermi_velocity_1e5_m_per_s": 9.47, "resistivity_times_mean_free_path_1e-16_ohm_m2": 21.9, "lowest_plasma_frequency_eV": 4.7, "highest_plasma_frequency_eV": 5.03, "resistivity_times_mean_free_path_along_best_axis_1e-16_ohm_m2": 20.6, "resistivity_times_mean_free_path_along_worst_axis_1e-16_ohm_m2": 23.6}, "ground_state": {"method": "r²SCAN", "program": "dft", "energy_above_hull_meV_per_atom": 0, "magnetic_order": "none"}, "notes_on_the_results": {"notes": ["The plasma frequency is 5.03 eV along a, 4.73 along c and 4.70 along b, with a root mean square of 4.82. On their own k-mesh, these sums have 0.18 states per eV and atom at the Fermi level.", "The resistivity times λ is 20.6 × 10⁻¹⁶ Ω m² along a, 21.6 along b and 23.6 along c, with a harmonic mean of 21.9."]}, "run_times": {"this_property": ["r²SCAN single point with band energies (9 atoms, 243 k-points, bands at 93 k-points): 11 s on 4 vCPUs (AMD EPYC).", "r²SCAN single point with band energies, 2 runs (9 atoms, 243 k-points): 11 s (bands at 210 k-points) and 12 s (bands at 320 k-points) on 16 vCPUs (AMD EPYC).", "BoltzTraP2, band interpolation and Boltzmann transport, 2 runs (9 atoms, 5 bands): 19 s (93 irreducible k-points) and 20 s (210 irreducible k-points) on 4 vCPUs (AMD EPYC).", "Together these used 9.5 vCPU-minutes."]}}